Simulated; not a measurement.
{"material": "Pnma Sb₂S₃(100) on Pnma SrH₂(100)", "family": "junctions of semiconductors and insulators", "design": {"substrate": "SrH2", "film": "Sb2S3", "fit": 1}, "method": "One abrupt interface between two stoichiometric slabs in vacuum, at 0 K, with the film strained to the substrate. Indices are on the axes of each space group's standard setting. Each crystal was relaxed beforehand in r²SCAN+rVV10 in VASP. The learned potential PET-MAD ranked its faces and endings, and with D3 chose the arrangement, and but for magnetic metals and some other magnets set the film's thinning and inner displacements and each slab's far face, which DFT holds as they are. r²SCAN+rVV10 in our DFT code (PAW, 480 eV, dipole correction) relaxed up to 6 Å on each side of the interface, and the same atoms of each slab alone, for up to three pairs of endings. The values are those of the pair with the highest work of separation less the cost of its two cuts, which is the potential's less what the bare slabs gain in DFT. Band edges are those of the unstrained bulk crystals in HSE06, plus any spin–orbit shift from r²SCAN in VASP, lined up by the atoms' potentials in each slab's middle, and followed to the interface along any field there.", "check_against_measurements": {"summary": "The valence offsets were compared with published measurements on 103 pairs, whatever face was measured, and the conduction offsets on 40, many of them derived from measured gaps. They were 0.91 and 0.93 eV off (root mean square). Half of the valence offsets were within 0.38 eV, but 19 missed by over 1 eV, and the worst by 3.9 eV. Sorted afterwards, those with a face that is said to be made neutral by a partly filled plane, or with a warning of a field, did no better than predicting no change, and those with a gap of over 6 eV were about 1.2 eV off. The work and the dipole are unchecked. About a fifth of the library was added after this comparison: most of its magnets, ordered alloys and semimetals, every crystal of over 24 atoms, and those with Pr, Nd or a noble gas.", "properties": {"valence offset": {"bar": "missed, with a mean error in a change of 0.92 eV, against a bar of 0.35 and 1.76 for predicting no change", "least_change_taken_as_resolved": "0.95 eV"}, "conduction offset": {"bar": "missed, with a mean error in a change of 0.70 eV, against a bar of 0.35 and 1.42 for predicting no change", "least_change_taken_as_resolved": "0.95 eV"}}}, "warnings": ["Nothing tests how far the two crystals would react in time, or whether this interface could be grown. Other faces, endings or oxygen contents can give very different values."], "substrate": {"formula": "SrH2", "space_group": "Pnma", "lattice_lengths_A": [6.319, 3.831, 7.287], "face": "(100)", "cells_in_the_ending": 1, "outer_planes_before_relaxing": "H, H at 0.8 Å, Sr₂ at 1.4 Å, H at 2.1 Å", "on_the_relaxed_bare_face": "each element's outermost atom lies at a depth of 0.0 Å for H and 0.9 Å for Sr", "hse06_gap_eV": 4.21, "r2scan_rvv10_gap_without_spin_orbit_coupling_eV": 3.66, "spin_orbit_coupling_included": true, "bare_ionisation_energy_eV": 5.83, "bare_electron_affinity_eV": 1.62}, "film": {"formula": "Sb2S3", "space_group": "Pnma", "lattice_lengths_A": [11.443, 3.839, 11.22], "face": "(100)", "cells_in_the_ending": 1, "outer_planes_before_relaxing": "S, SbS at 0.8 Å, SbS at 1.9 Å, SbS at 2.8 Å", "on_the_relaxed_bare_face": "each element's outermost atom lies at a depth of 0.0 Å for S and 0.7 Å for Sb", "note": "The lattice lengths are the unstrained crystal's, and the bare levels the strained film's.", "hse06_gap_eV": 1.78, "r2scan_rvv10_gap_without_spin_orbit_coupling_eV": 1.47, "spin_orbit_coupling_included": true, "bare_ionisation_energy_eV": 5.76, "bare_electron_affinity_eV": 3.98}, "fit": "2 cells of Sb₂S₃(100) on 3 of SrH₂(100), with [010] along [010], in 83.8 Å² and 188 atoms; the film is strained by −0.2% and −2.6% in the plane and +1.6% along its normal", "values": {"valence_offset_eV": 0.64, "conduction_offset_eV": -1.78, "work_of_separation_J_per_m2": 0.39, "shortest_distance_across_A": 2.15, "interface_dipole_eV": 0.57, "alignment": "straddling (type I), with the lower conduction edge in Sb₂S₃ and the higher valence edge in Sb₂S₃"}, "standard_errors": {}, "definitions": {"valence_offset_eV": "The film's valence edge less the substrate's.", "conduction_offset_eV": "The film's conduction edge less the substrate's.", "work_of_separation_J_per_m2": "The energy to part the interface into two relaxed slabs, with the film still strained.", "shortest_distance_across_A": "The shortest distance between an atom of the substrate and one of the film.", "interface_dipole_eV": "How far joining raises the film's levels against the substrate's, from where a common vacuum level puts them."}, "search": ["the learned potential PET-MAD, with D3's dispersion, relaxed 32 placings, and has a work of separation of 0.49 J/m² for this one", "SrH₂ ends, before relaxing and in one cell of its face, in H, H at 0.8 Å, Sr₂ at 1.4 Å, H at 2.1 Å", "Sb₂S₃ ends, before relaxing and in one cell of its face, in S, SbS at 0.8 Å, SbS at 1.9 Å, SbS at 2.8 Å"], "other_endings": [], "bonding": "shortest distance across 2.15 Å (Sb–H, the film's atom first); contacts within 1.17 times their covalent radii and 0.7 Å of both atoms' shortest: S–Sr 3.6 per nm² at 2.92–3.24 Å", "structure": {"cell_A": [[3.831, 0.0, 0.0], [0.0, 21.86, 0.0], [0.0, 0.0, 56.0]], "symbols": "H H Sr Sr H H H H Sr Sr H H H H Sr Sr H H H H Sr Sr H H H H Sr Sr H H H H Sr Sr H H H H Sr Sr H H H H Sr Sr H H H H Sr Sr H H H H Sr Sr H H H H Sr Sr H H H H Sr Sr H H H H Sr Sr H H H H Sr Sr H H H H Sr Sr H H H H Sr Sr H H H H Sr Sr H H H H Sr Sr H H S Sb S S Sb Sb S S Sb S S Sb S S Sb Sb S S Sb S S Sb S S Sb Sb S S Sb S S Sb S S Sb Sb S S Sb S S Sb S S Sb Sb S S Sb S S Sb S S Sb Sb S S Sb S S Sb S S Sb Sb S S Sb S S Sb S S Sb Sb S S Sb S", "substrate_atoms": 108, "positions_from_the_learned_potential_A": [[2.88, 4.98, 7.12], [2.88, 0.63, 7.4], [0.97, 6.36, 7.99], [2.88, 2.85, 8.34], [0.96, 4.08, 8.94], [0.96, 1.27, 9.58], [2.88, 5.96, 9.97], [2.88, 3.11, 10.75], [0.96, 4.47, 11.32], [2.88, 0.79, 11.41], [0.96, 6.77, 12.06], [0.96, 2.35, 12.78], [2.87, 4.94, 13.12], [2.87, 0.52, 13.87], [0.96, 6.47, 14.47], [2.87, 2.82, 14.6], [0.96, 4.16, 15.19], [0.96, 1.3, 15.94], [2.87, 5.99, 16.28], [2.87, 3.13, 17.03], [0.96, 4.46, 17.63], [2.87, 0.82, 17.76], [0.96, 6.77, 18.35], [0.96, 2.35, 19.1], [2.87, 4.94, 19.44], [2.87, 0.5, 20.14], [0.95, 6.5, 20.85], [2.87, 2.81, 20.92], [0.95, 4.18, 21.48], [0.95, 1.3, 22.17], [2.86, 6.08, 22.63], [2.87, 3.19, 23.25], [0.95, 4.4, 23.93], [2.88, 0.96, 24.3], [0.94, 6.7, 24.73], [0.97, 2.21, 24.76], [2.88, 12.27, 7.12], [2.88, 7.91, 7.4], [0.97, 13.65, 7.99], [2.88, 10.14, 8.34], [0.96, 11.37, 8.94], [0.96, 8.55, 9.58], [2.88, 13.25, 9.97], [2.88, 10.4, 10.75], [0.96, 11.76, 11.32], [2.88, 8.08, 11.41], [0.96, 14.06, 12.06], [0.96, 9.63, 12.78], [2.87, 12.23, 13.12], [2.87, 7.8, 13.87], [0.96, 13.75, 14.47], [2.87, 10.11, 14.6], [0.96, 11.45, 15.19], [0.96, 8.58, 15.94], [2.87, 13.28, 16.28], [2.87, 10.41, 17.03], [0.96, 11.75, 17.63], [2.87, 8.11, 17.76], [0.96, 14.06, 18.35], [0.96, 9.63, 19.1], [2.87, 12.23, 19.44], [2.87, 7.82, 20.18], [0.95, 13.74, 20.83], [2.87, 10.11, 20.98], [0.95, 11.44, 21.57], [0.95, 8.64, 22.28], [2.86, 13.22, 22.54], [2.86, 10.5, 23.42], [0.95, 11.72, 24.03], [2.86, 8.17, 24.28], [0.94, 14.07, 24.34], [0.94, 9.5, 25.19], [2.88, 19.55, 7.12], [2.88, 15.2, 7.4], [0.97, 20.94, 7.99], [2.88, 17.42, 8.34], [0.96, 18.66, 8.94], [0.96, 15.84, 9.58], [2.88, 20.53, 9.97], [2.88, 17.68, 10.75], [0.96, 19.04, 11.32], [2.88, 15.36, 11.41], [0.96, 21.34, 12.06], [0.96, 16.92, 12.78], [2.87, 19.51, 13.12], [2.87, 15.09, 13.87], [0.96, 21.04, 14.47], [2.87, 17.4, 14.6], [0.96, 18.73, 15.19], [0.96, 15.87, 15.94], [2.87, 20.56, 16.28], [2.87, 17.7, 17.03], [0.96, 19.04, 17.63], [2.87, 15.39, 17.76], [0.96, 21.34, 18.35], [0.96, 16.92, 19.1], [2.87, 19.51, 19.44], [2.87, 15.09, 20.18], [0.95, 21.09, 20.8], [2.87, 17.41, 20.86], [0.95, 18.77, 21.45], [0.95, 15.98, 22.11], [2.87, 20.55, 22.65], [2.86, 17.81, 23.25], [0.95, 19.05, 23.84], [2.86, 15.45, 23.93], [0.96, 21.19, 24.88], [0.94, 16.88, 24.97], [0.89, 9.93, 48.88], [2.81, 11.55, 48.16], [2.81, 7.09, 48.09], [0.89, 2.48, 46.96], [0.9, 8.2, 46.88], [2.81, 4.56, 46.13], [2.82, 10.65, 45.89], [0.89, 5.92, 45.07], [0.89, 1.41, 44.74], [2.81, 3.17, 44.04], [0.89, 8.61, 43.06], [2.81, 6.9, 42.38], [2.81, 11.33, 42.12], [0.9, 5.13, 41.21], [0.89, 10.09, 40.98], [2.82, 2.93, 40.35], [2.81, 7.88, 40.12], [0.9, 1.68, 39.22], [0.9, 6.12, 38.94], [2.81, 4.41, 38.28], [0.9, 9.89, 37.22], [2.82, 11.6, 36.59], [2.83, 7.16, 36.29], [0.9, 2.43, 35.39], [0.91, 8.39, 35.15], [2.81, 4.62, 34.54], [2.82, 10.62, 34.31], [0.89, 5.88, 33.41], [0.91, 1.43, 33.13], [2.82, 3.15, 32.48], [0.91, 8.58, 31.41], [2.84, 6.76, 30.74], [2.83, 11.3, 30.41], [0.92, 5.15, 29.57], [0.92, 9.89, 29.31], [2.82, 2.47, 28.94], [2.83, 7.95, 28.52], [0.9, 1.57, 27.59], [0.92, 6.11, 27.27], [2.84, 4.53, 26.48], [0.89, 20.86, 48.88], [2.81, 0.62, 48.16], [2.81, 18.02, 48.09], [0.89, 13.41, 46.96], [0.9, 19.13, 46.88], [2.81, 15.49, 46.13], [2.82, 21.58, 45.89], [0.89, 16.85, 45.07], [0.89, 12.34, 44.74], [2.81, 14.1, 44.04], [0.89, 19.54, 43.06], [2.81, 17.83, 42.38], [2.81, 0.4, 42.12], [0.9, 16.06, 41.21], [0.89, 21.02, 40.98], [2.82, 13.86, 40.35], [2.81, 18.81, 40.12], [0.9, 12.61, 39.22], [0.9, 17.05, 38.94], [2.81, 15.34, 38.28], [0.9, 20.82, 37.22], [2.82, 0.67, 36.59], [2.83, 18.09, 36.29], [0.9, 13.36, 35.39], [0.91, 19.32, 35.15], [2.81, 15.55, 34.54], [2.82, 21.55, 34.31], [0.89, 16.81, 33.41], [0.91, 12.36, 33.13], [2.82, 14.08, 32.48], [0.91, 19.54, 31.49], [2.83, 17.69, 30.82], [2.82, 0.4, 30.48], [0.92, 16.11, 29.67], [0.91, 20.78, 29.37], [2.83, 13.5, 28.89], [2.83, 18.88, 28.61], [0.91, 12.57, 27.51], [0.92, 17.01, 27.28], [2.84, 15.39, 26.84]], "relaxed_positions_A": [[2.88, 4.98, 7.12], [2.88, 0.63, 7.4], [0.97, 6.36, 7.99], [2.88, 2.85, 8.34], [0.96, 4.08, 8.94], [0.96, 1.27, 9.58], [2.88, 5.96, 9.97], [2.88, 3.11, 10.75], [0.96, 4.47, 11.32], [2.88, 0.79, 11.41], [0.96, 6.77, 12.06], [0.96, 2.35, 12.78], [2.87, 4.94, 13.12], [2.87, 0.52, 13.87], [0.96, 6.47, 14.47], [2.87, 2.82, 14.6], [0.96, 4.16, 15.19], [0.96, 1.3, 15.94], [2.87, 5.99, 16.28], [2.87, 3.13, 17.03], [0.96, 4.46, 17.63], [2.87, 0.82, 17.76], [0.96, 6.77, 18.35], [0.96, 2.35, 19.1], [2.87, 4.94, 19.44], [2.87, 0.51, 20.15], [0.95, 6.48, 20.81], [2.87, 2.8, 20.9], [0.96, 4.18, 21.48], [0.96, 1.27, 22.19], [2.87, 6.06, 22.71], [2.87, 3.15, 23.24], [0.95, 4.36, 23.91], [2.88, 0.91, 24.23], [0.94, 6.64, 24.98], [0.96, 2.19, 24.78], [2.88, 12.27, 7.12], [2.88, 7.91, 7.4], [0.97, 13.65, 7.99], [2.88, 10.14, 8.34], [0.96, 11.37, 8.94], [0.96, 8.55, 9.58], [2.88, 13.25, 9.97], [2.88, 10.4, 10.75], [0.96, 11.76, 11.32], [2.88, 8.08, 11.41], [0.96, 14.06, 12.06], [0.96, 9.63, 12.78], [2.87, 12.23, 13.12], [2.87, 7.8, 13.87], [0.96, 13.75, 14.47], [2.87, 10.11, 14.6], [0.96, 11.45, 15.19], [0.96, 8.58, 15.94], [2.87, 13.28, 16.28], [2.87, 10.41, 17.03], [0.96, 11.75, 17.63], [2.87, 8.11, 17.76], [0.96, 14.06, 18.35], [0.96, 9.63, 19.1], [2.87, 12.23, 19.44], [2.87, 7.82, 20.2], [0.95, 13.73, 20.79], [2.87, 10.11, 20.95], [0.95, 11.43, 21.55], [0.95, 8.6, 22.34], [2.87, 13.19, 22.54], [2.87, 10.46, 23.4], [0.95, 11.7, 23.99], [2.86, 8.17, 24.24], [0.95, 14.04, 24.34], [0.95, 9.47, 25.19], [2.88, 19.55, 7.12], [2.88, 15.2, 7.4], [0.97, 20.94, 7.99], [2.88, 17.42, 8.34], [0.96, 18.66, 8.94], [0.96, 15.84, 9.58], [2.88, 20.53, 9.97], [2.88, 17.68, 10.75], [0.96, 19.04, 11.32], [2.88, 15.36, 11.41], [0.96, 21.34, 12.06], [0.96, 16.92, 12.78], [2.87, 19.51, 13.12], [2.87, 15.09, 13.87], [0.96, 21.04, 14.47], [2.87, 17.4, 14.6], [0.96, 18.73, 15.19], [0.96, 15.87, 15.94], [2.87, 20.56, 16.28], [2.87, 17.7, 17.03], [0.96, 19.04, 17.63], [2.87, 15.39, 17.76], [0.96, 21.34, 18.35], [0.96, 16.92, 19.1], [2.87, 19.51, 19.44], [2.87, 15.09, 20.2], [0.96, 21.09, 20.77], [2.87, 17.42, 20.85], [0.96, 18.77, 21.45], [0.95, 15.96, 22.14], [2.87, 20.53, 22.65], [2.87, 17.77, 23.31], [0.95, 19.06, 23.81], [2.86, 15.39, 23.88], [0.96, 21.17, 24.9], [0.94, 16.87, 25.07], [0.91, 9.94, 48.94], [2.82, 11.56, 48.22], [2.83, 7.1, 48.15], [0.91, 2.49, 47.02], [0.91, 8.21, 46.94], [2.82, 4.57, 46.19], [2.83, 10.66, 45.95], [0.9, 5.93, 45.13], [0.91, 1.42, 44.8], [2.82, 3.18, 44.1], [0.91, 8.62, 43.12], [2.82, 6.91, 42.44], [2.82, 11.34, 42.18], [0.91, 5.14, 41.27], [0.9, 10.1, 41.04], [2.83, 2.94, 40.41], [2.82, 7.89, 40.18], [0.92, 1.69, 39.28], [0.91, 6.13, 39.01], [2.83, 4.42, 38.34], [0.92, 9.9, 37.28], [2.83, 11.61, 36.65], [2.84, 7.17, 36.35], [0.91, 2.44, 35.45], [0.92, 8.4, 35.22], [2.82, 4.63, 34.6], [2.84, 10.63, 34.37], [0.91, 5.89, 33.47], [0.92, 1.44, 33.19], [2.83, 3.16, 32.54], [0.92, 8.56, 31.48], [2.85, 6.71, 30.75], [2.84, 11.35, 30.51], [0.93, 5.14, 29.61], [0.93, 9.88, 29.41], [2.84, 2.51, 28.97], [2.84, 7.99, 28.59], [0.92, 1.61, 27.61], [0.93, 6.13, 27.23], [2.85, 4.55, 26.5], [0.91, 20.87, 48.94], [2.82, 0.63, 48.22], [2.83, 18.03, 48.15], [0.91, 13.42, 47.02], [0.91, 19.14, 46.94], [2.82, 15.5, 46.19], [2.83, 21.59, 45.95], [0.9, 16.86, 45.13], [0.91, 12.35, 44.8], [2.82, 14.11, 44.1], [0.91, 19.55, 43.12], [2.82, 17.84, 42.44], [2.82, 0.41, 42.18], [0.91, 16.07, 41.27], [0.9, 21.03, 41.04], [2.83, 13.87, 40.41], [2.82, 18.82, 40.18], [0.92, 12.62, 39.28], [0.91, 17.06, 39.01], [2.83, 15.35, 38.34], [0.92, 20.83, 37.28], [2.83, 0.68, 36.65], [2.84, 18.1, 36.35], [0.91, 13.37, 35.45], [0.92, 19.33, 35.22], [2.82, 15.56, 34.6], [2.84, 21.56, 34.37], [0.91, 16.82, 33.47], [0.92, 12.37, 33.19], [2.83, 14.09, 32.54], [0.92, 19.52, 31.51], [2.84, 17.66, 30.79], [2.84, 0.44, 30.54], [0.93, 16.08, 29.68], [0.92, 20.81, 29.43], [2.84, 13.47, 28.92], [2.84, 18.92, 28.64], [0.92, 12.54, 27.54], [0.93, 16.95, 27.22], [2.84, 15.34, 26.8]], "largest_force_eV_per_A": 0.09}, "run_times": ["structure search with the learned potential PET-MAD and D3 (188 atoms): 294 s on 16 vCPUs (Intel Xeon).", "r²SCAN+rVV10 potentials and edges of a bulk crystal in our DFT code, 2 runs (12 to 20 atoms): 6 s each on 16 vCPUs (AMD EPYC, Intel Xeon).", "HSE06 band edges of a bulk crystal in our DFT code, 2 runs (12 to 20 atoms): 5 to 18 s each on 16 vCPUs (AMD EPYC).", "r²SCAN+rVV10 relaxation of a slab in our DFT code, 3 runs (80 to 188 atoms): 89 to 998 s each on 16 vCPUs (AMD EPYC, Intel Xeon).", "r²SCAN+rVV10 single point of a slab in our DFT code, 3 runs (80 to 188 atoms): 43 to 227 s each on 16 vCPUs (AMD EPYC)."]}